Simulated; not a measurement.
{"material": "P6₃/m Ba₄Ta₂O₉(0001) on R-3m Bi₂Se₃(0001)", "family": "junctions of semiconductors and insulators", "design": {"substrate": "Bi2Se3", "film": "Ba4Ta2O9", "fit": 1}, "method": "One abrupt interface between two stoichiometric slabs in vacuum, at 0 K, with the film strained to the substrate. Indices are on the axes of each space group's standard setting. Each crystal was relaxed beforehand in r²SCAN+rVV10 in VASP. The learned potential PET-MAD ranked its faces and endings, and with D3 chose the arrangement, and but for magnetic metals and some other magnets set the film's thinning and inner displacements and each slab's far face, which DFT holds as they are. r²SCAN+rVV10 in our DFT code (PAW, 480 eV, dipole correction) relaxed up to 6 Å on each side of the interface, and the same atoms of each slab alone, for up to three pairs of endings. The values are those of the pair with the highest work of separation less the cost of its two cuts, which is the potential's less what the bare slabs gain in DFT. Band edges are those of the unstrained bulk crystals in HSE06, plus any spin–orbit shift, lined up by the atoms' potentials in each slab's middle, and followed to the interface along any field there. The spin–orbit shifts of Bi₂Se₃ are HSE06's own, on that build. They're how far the whole zone's edges move, against the mean potential, when the coupling is turned on. The spin–orbit shifts of Ba₄Ta₂O₉ are from r²SCAN in VASP. For Ba₄Ta₂O₉, VASP's first run ended with a residual of over 0.02 in its density, so the shifts are a second's, which left the kinetic energy's density unmixed.", "check_against_measurements": {"summary": "The valence offsets were compared with published measurements on 103 pairs, whatever face was measured, and the conduction offsets on 40, many of them derived from measured gaps. They were 0.91 and 0.93 eV off (root mean square). Half of the valence offsets were within 0.38 eV, but 19 missed by over 1 eV, and the worst by 3.9 eV. Sorted afterwards, those with a face that is said to be made neutral by a partly filled plane, or with a warning of a field, did no better than predicting no change, and those with a gap of over 6 eV were about 1.2 eV off. The work and the dipole are unchecked. About a fifth of the library was added after this comparison: most of its magnets, ordered alloys and semimetals, every crystal of over 24 atoms, and those with Pr, Nd or a noble gas.", "properties": {"valence offset": {"bar": "missed, with a mean error in a change of 0.92 eV, against a bar of 0.35 and 1.76 for predicting no change", "least_change_taken_as_resolved": "0.95 eV"}, "conduction offset": {"bar": "missed, with a mean error in a change of 0.70 eV, against a bar of 0.35 and 1.42 for predicting no change", "least_change_taken_as_resolved": "0.95 eV"}}}, "known_limit": "Our DFT code often warns that a k-mesh, which is shifted off Γ, lacks the crystal's symmetry. For 107 bulk crystals with that warning, the HSE06 gaps were within 0.1 eV of VASP's. Its effect on the slabs is untested.", "warnings": ["Only those faces of Ba₄Ta₂O₉ that have small cells were tried, so it may have one of lower energy.", "Nothing tests how far the two crystals would react in time, or whether this interface could be grown. Other faces, endings or oxygen contents can give very different values."], "caution": "Some of these results are doubtful; see the notes after them.", "substrate": {"formula": "Bi2Se3", "space_group": "R-3m", "lattice_lengths_A": [4.148, 4.148, 29.205], "face": "(0001)", "cells_in_the_ending": 1, "outer_planes_before_relaxing": "Se, Bi at 1.6 Å", "on_the_relaxed_bare_face": "each element's outermost atom lies at a depth of 0.0 Å for Se and 1.5 Å for Bi", "hse06_gap_eV": null, "r2scan_rvv10_gap_without_spin_orbit_coupling_eV": 0.57, "spin_orbit_coupling_included": true, "bare_ionisation_energy_eV": null, "bare_electron_affinity_eV": null}, "film": {"formula": "Ba4Ta2O9", "space_group": "P6_3/m", "lattice_lengths_A": [6.069, 6.069, 16.417], "face": "(0001)", "cells_in_the_ending": 2, "outer_planes_before_relaxing": "Ba, O₆ at 1.8 Å, Ba₂ at 2.2 Å, Ta₂ at 2.6 Å", "on_the_relaxed_bare_face": "each element's outermost atom lies at a depth of 0.0 Å for Ba, 1.3 Å for O and 2.2 Å for Ta", "note": "The lattice lengths are the unstrained crystal's, and the bare levels the strained film's.", "hse06_gap_eV": 5.6, "r2scan_rvv10_gap_without_spin_orbit_coupling_eV": 4.56, "spin_orbit_coupling_included": true, "bare_ionisation_energy_eV": 4.53, "bare_electron_affinity_eV": -1.07}, "fit": "4 cells of Ba₄Ta₂O₉(0001) on 9 of Bi₂Se₃(0001), with [11-20] along [1-210], in 134.1 Å² and 315 atoms; the film is strained by +2.5% and +2.5% in the plane and −2.7% along its normal", "values": {"valence_offset_eV": null, "conduction_offset_eV": null, "work_of_separation_J_per_m2": 0.23, "shortest_distance_across_A": 3.3, "interface_dipole_eV": -1.12, "alignment": null}, "standard_errors": {"valence_offset_eV": null, "conduction_offset_eV": null, "interface_dipole_eV": 0.2}, "definitions": {"valence_offset_eV": "The film's valence edge less the substrate's.", "conduction_offset_eV": "The film's conduction edge less the substrate's.", "work_of_separation_J_per_m2": "The energy to part the interface into two relaxed slabs, with the film still strained.", "shortest_distance_across_A": "The shortest distance between an atom of the substrate and one of the film.", "interface_dipole_eV": "How far joining raises the film's levels against the substrate's, from where a common vacuum level puts them.", "standard_errors": "Rough allowances for tied endings, a field in a slab, charge in r²SCAN's bands or a semimetal's gap on the k-mesh. They aren't statistical, and leave out the method's own error."}, "search": ["the learned potential PET-MAD, with D3's dispersion, relaxed 32 placings, and has a work of separation of 0.44 J/m² for this one", "Bi₂Se₃ ends, before relaxing and in one cell of its face, in Se, Bi at 1.6 Å", "Ba₄Ta₂O₉(0001) is made neutral by a partly filled outer plane, and ends, before relaxing and in 2 cells of its face, in Ba, O₆ at 1.8 Å, Ba₂ at 2.2 Å, Ta₂ at 2.6 Å"], "other_endings": [], "bonding": "shortest distance across 3.30 Å (Ba–Se, the film's atom first); contacts within 1.17 times their covalent radii and 0.7 Å of both atoms' shortest: Ba–Se 4.5 per nm² at 3.30–3.76 Å", "structure": {"cell_A": [[12.443, 0.0, 0.0], [-6.221, 10.776, 0.0], [0.0, 0.0, 67.2]], "symbols": "Se Bi Se Bi Se Se Bi Se Bi Se Se Bi Se Bi Se Se Bi Se Bi Se Se Bi Se Bi Se Se Bi Se Bi Se Se Bi Se Bi Se Se Bi Se Bi Se Se Bi Se Bi Se Se Bi Se Bi Se Se Bi Se Bi Se Se Bi Se Bi Se Se Bi Se Bi Se Se Bi Se Bi Se Se Bi Se Bi Se Se Bi Se Bi Se Se Bi Se Bi Se Se Bi Se Bi Se Se Bi Se Bi Se Se Bi Se Bi Se Se Bi Se Bi Se Se Bi Se Bi Se Se Bi Se Bi Se Se Bi Se Bi Se Se Bi Se Bi Se Se Bi Se Bi Se Se Bi Se Bi Se Ba O O O O O O Ba Ba Ta Ta Ba O O O Ba O O O Ta Ta Ba Ba O O O O O O Ba Ba O O O O O O Ba Ba Ta Ta Ba O O O Ba O O O Ta Ta Ba Ba O O O O O O Ba Ba O O O O O O Ba Ba Ta Ta Ba O O O Ba O O O Ta Ta Ba Ba O O O O O O Ba Ba O O O O O O Ba Ba Ta Ta Ba O O O Ba O O O Ta Ta Ba Ba O O O O O O Ba Ba O O O O O O Ba Ba Ta Ta Ba O O O Ba O O O Ta Ta Ba Ba O O O O O O Ba Ba O O O O O O Ba Ba Ta Ta Ba O O O Ba O O O Ta Ta Ba Ba O O O O O O Ba", "substrate_atoms": 135, "positions_from_the_learned_potential_A": [[2.08, 3.6, 7.4], [2.08, 1.2, 8.94], [0.01, 2.4, 10.88], [-0.0, 0.0, 12.79], [2.07, 1.2, 14.35], [-0.0, 2.39, 17.1], [-0.0, 0.0, 18.66], [2.07, 1.2, 20.59], [-0.0, 2.39, 22.53], [0.0, 0.0, 24.09], [2.07, 1.2, 26.83], [-0.0, 2.39, 28.39], [6.19, 10.76, 30.37], [2.01, 1.13, 32.26], [-0.02, 2.42, 33.86], [0.01, 7.19, 7.4], [0.01, 4.8, 8.94], [-2.07, 5.99, 10.88], [-2.07, 3.59, 12.79], [0.0, 4.79, 14.35], [-2.07, 5.99, 17.1], [-2.07, 3.59, 18.66], [-0.0, 4.79, 20.59], [-2.07, 5.99, 22.53], [-2.07, 3.59, 24.09], [-0.0, 4.79, 26.83], [-2.07, 5.99, 28.39], [10.37, 3.57, 30.36], [0.02, 4.79, 32.2], [-2.08, 6.07, 33.67], [4.16, 0.01, 7.4], [-2.07, 8.39, 8.94], [-4.14, 9.58, 10.88], [-4.15, 7.18, 12.79], [-2.07, 8.38, 14.35], [-4.15, 9.58, 17.1], [-4.15, 7.18, 18.66], [-2.07, 8.38, 20.59], [-4.15, 9.58, 22.53], [-4.15, 7.18, 24.09], [-2.07, 8.38, 26.83], [-4.15, 9.58, 28.39], [8.28, 7.19, 30.34], [-2.09, 8.47, 32.21], [-4.15, 9.57, 33.85], [6.23, 3.6, 7.4], [6.23, 1.2, 8.94], [4.15, 2.4, 10.88], [4.15, 0.0, 12.79], [6.22, 1.2, 14.35], [4.15, 2.39, 17.1], [4.15, 0.0, 18.66], [6.22, 1.2, 20.59], [4.15, 2.39, 22.53], [4.15, 0.0, 24.09], [6.22, 1.2, 26.83], [4.15, 2.39, 28.39], [4.14, 0.04, 30.36], [6.25, 1.13, 32.24], [4.14, 2.33, 33.67], [4.16, 7.19, 7.4], [4.15, 4.8, 8.94], [2.08, 5.99, 10.88], [2.07, 3.59, 12.79], [4.15, 4.79, 14.35], [2.07, 5.99, 17.1], [2.07, 3.59, 18.66], [4.15, 4.79, 20.59], [2.07, 5.99, 22.53], [2.07, 3.59, 24.09], [4.15, 4.79, 26.83], [2.07, 5.99, 28.39], [2.06, 3.57, 30.33], [4.14, 4.8, 32.14], [2.1, 5.96, 33.8], [8.3, 0.01, 7.4], [2.08, 8.39, 8.94], [0.01, 9.58, 10.88], [-0.0, 7.18, 12.79], [2.07, 8.38, 14.35], [-0.0, 9.58, 17.1], [-0.0, 7.18, 18.66], [2.07, 8.38, 20.59], [-0.0, 9.58, 22.53], [0.0, 7.18, 24.09], [2.07, 8.38, 26.83], [-0.0, 9.58, 28.39], [0.01, 7.19, 30.34], [2.07, 8.39, 32.31], [-0.01, 9.57, 33.85], [-2.07, 3.6, 7.4], [10.38, 1.2, 8.94], [8.3, 2.4, 10.88], [8.3, 0.0, 12.79], [10.37, 1.2, 14.35], [8.3, 2.39, 17.1], [8.3, 0.0, 18.66], [10.37, 1.2, 20.59], [8.3, 2.39, 22.53], [8.3, 0.0, 24.09], [10.37, 1.2, 26.83], [8.3, 2.39, 28.39], [2.1, 10.76, 30.37], [10.36, 1.17, 32.32], [8.27, 2.41, 33.83], [-4.14, 7.19, 7.4], [8.3, 4.8, 8.94], [6.23, 5.99, 10.88], [6.22, 3.59, 12.79], [8.3, 4.79, 14.35], [6.22, 5.99, 17.1], [6.22, 3.59, 18.66], [8.3, 4.79, 20.59], [6.22, 5.99, 22.53], [6.22, 3.59, 24.09], [8.3, 4.79, 26.83], [6.22, 5.99, 28.39], [6.23, 3.57, 30.33], [8.26, 4.79, 32.19], [6.2, 5.94, 33.8], [0.01, 0.01, 7.4], [6.23, 8.39, 8.94], [4.15, 9.58, 10.88], [4.15, 7.18, 12.79], [6.22, 8.38, 14.35], [4.15, 9.58, 17.1], [4.15, 7.18, 18.66], [6.22, 8.38, 20.59], [4.15, 9.58, 22.53], [4.15, 7.18, 24.09], [6.22, 8.38, 26.83], [4.15, 9.58, 28.39], [4.14, 7.2, 30.35], [6.2, 8.38, 32.32], [4.14, 9.56, 33.89], [-5.3, 9.58, 59.8], [2.32, 0.21, 58.45], [-1.1, 10.0, 58.51], [4.6, 2.12, 58.38], [5.55, 5.54, 58.35], [2.18, 4.83, 58.33], [1.38, 7.7, 58.41], [4.05, 7.61, 57.88], [7.17, 2.53, 58.01], [4.04, 0.55, 57.58], [7.17, 5.98, 57.57], [-5.27, 9.53, 55.97], [5.52, 0.94, 56.1], [-2.55, 9.8, 56.08], [2.92, 1.61, 56.11], [4.05, 4.16, 56.34], [2.43, 6.47, 56.05], [6.83, 4.46, 56.09], [6.02, 7.05, 56.05], [4.05, 0.56, 54.59], [7.16, 5.95, 54.59], [4.05, 7.75, 54.14], [7.16, 2.36, 54.14], [4.52, 2.19, 53.74], [2.4, 0.16, 53.75], [-1.0, 10.11, 53.75], [1.41, 7.58, 53.74], [5.51, 5.54, 53.75], [2.11, 4.73, 53.75], [-5.28, 9.54, 52.08], [4.05, 4.15, 52.08], [3.57, 6.12, 50.41], [5.69, 8.15, 50.42], [2.88, 8.97, 50.41], [6.69, 0.73, 50.41], [2.58, 2.76, 50.42], [5.99, 3.58, 50.41], [4.05, 0.56, 50.01], [7.16, 5.95, 50.01], [4.05, 7.75, 49.57], [7.16, 2.36, 49.57], [-5.28, 9.54, 48.09], [2.56, 7.29, 48.09], [4.4, 9.27, 48.08], [5.19, 6.69, 48.09], [4.05, 4.16, 48.09], [5.67, 1.9, 48.09], [1.29, 3.88, 48.08], [2.08, 1.3, 48.09], [4.05, 7.74, 46.61], [7.16, 2.36, 46.61], [4.05, 0.56, 46.16], [7.16, 5.95, 46.16], [5.69, 8.14, 45.75], [2.87, 8.97, 45.76], [3.58, 6.11, 45.77], [2.58, 2.76, 45.75], [5.99, 3.58, 45.76], [6.69, 0.72, 45.77], [-5.28, 9.54, 44.09], [4.05, 4.15, 44.09], [2.4, 0.16, 42.42], [-1.0, 10.11, 42.42], [4.52, 2.19, 42.42], [5.51, 5.54, 42.42], [2.11, 4.73, 42.42], [1.41, 7.58, 42.42], [4.05, 7.75, 42.02], [7.16, 2.36, 42.02], [4.05, 0.56, 41.56], [7.16, 5.95, 41.55], [-5.26, 9.52, 39.79], [5.55, 1.08, 40.13], [-2.49, 9.85, 40.08], [2.9, 1.66, 40.13], [4.07, 4.14, 40.14], [2.4, 6.35, 40.08], [6.78, 4.42, 40.1], [6.04, 7.01, 40.08], [4.06, 0.62, 38.59], [7.16, 5.95, 38.58], [4.0, 7.91, 38.1], [7.16, 2.2, 38.22], [4.5, 2.34, 37.8], [2.44, 0.16, 37.82], [-0.92, 10.24, 37.83], [1.42, 7.52, 37.8], [5.44, 5.65, 37.77], [2.03, 4.63, 37.73], [4.03, 4.28, 36.31], [0.92, 9.58, 59.8], [8.55, 0.21, 58.45], [5.12, 10.0, 58.51], [10.82, 2.12, 58.38], [-0.68, 5.54, 58.35], [8.4, 4.83, 58.33], [7.6, 7.7, 58.41], [-2.17, 7.61, 57.88], [0.94, 2.53, 58.01], [10.26, 0.55, 57.58], [0.95, 5.98, 57.57], [0.95, 9.53, 55.97], [11.74, 0.94, 56.1], [3.67, 9.8, 56.08], [9.14, 1.61, 56.11], [-2.17, 4.16, 56.34], [8.65, 6.47, 56.05], [0.6, 4.46, 56.09], [-0.2, 7.05, 56.05], [10.27, 0.56, 54.59], [0.94, 5.95, 54.59], [-2.17, 7.75, 54.14], [0.94, 2.36, 54.14], [10.74, 2.19, 53.74], [8.62, 0.16, 53.75], [5.22, 10.11, 53.75], [7.63, 7.58, 53.74], [-0.71, 5.54, 53.75], [8.33, 4.73, 53.75], [0.94, 9.54, 52.08], [-2.17, 4.15, 52.08], [-2.65, 6.12, 50.41], [-0.53, 8.15, 50.42], [-3.34, 8.97, 50.41], [0.46, 0.73, 50.41], [8.8, 2.76, 50.42], [-0.23, 3.58, 50.41], [10.27, 0.56, 50.01], [0.94, 5.95, 50.01], [-2.17, 7.75, 49.57], [0.94, 2.36, 49.57], [0.94, 9.54, 48.09], [-3.66, 7.29, 48.09], [-1.82, 9.27, 48.08], [-1.03, 6.69, 48.09], [-2.17, 4.16, 48.09], [-0.55, 1.9, 48.09], [7.51, 3.88, 48.08], [8.31, 1.3, 48.09], [-2.17, 7.74, 46.61], [0.94, 2.36, 46.61], [10.27, 0.56, 46.16], [0.94, 5.95, 46.16], [-0.53, 8.14, 45.75], [-3.35, 8.97, 45.76], [-2.65, 6.11, 45.77], [8.8, 2.76, 45.75], [-0.24, 3.58, 45.76], [0.46, 0.72, 45.77], [0.94, 9.54, 44.09], [-2.17, 4.15, 44.09], [8.62, 0.16, 42.42], [5.22, 10.11, 42.42], [10.74, 2.19, 42.42], [-0.71, 5.54, 42.42], [8.33, 4.73, 42.42], [7.63, 7.58, 42.42], [-2.17, 7.75, 42.02], [0.94, 2.36, 42.02], [10.27, 0.56, 41.57], [0.94, 5.95, 41.55], [0.93, 9.54, 39.81], [11.76, 1.06, 40.12], [3.71, 9.83, 40.11], [9.13, 1.65, 40.12], [-2.16, 4.15, 40.13], [8.64, 6.34, 40.09], [0.55, 4.41, 40.11], [-0.21, 6.99, 40.08], [10.29, 0.57, 38.6], [0.9, 5.92, 38.58], [-2.13, 7.93, 38.05], [0.93, 2.22, 38.22], [10.73, 2.26, 37.79], [8.66, 0.11, 37.84], [5.29, 10.16, 37.86], [7.75, 7.52, 37.81], [-0.81, 5.55, 37.76], [8.24, 4.61, 37.71], [-2.23, 4.12, 36.28]], "relaxed_positions_A": [[2.08, 3.6, 7.4], [2.08, 1.2, 8.94], [0.01, 2.4, 10.88], [0.0, 0.0, 12.79], [2.07, 1.2, 14.35], [0.0, 2.39, 17.1], [0.0, 0.0, 18.66], [2.07, 1.2, 20.59], [0.0, 2.39, 22.53], [0.0, 0.0, 24.09], [2.07, 1.2, 26.83], [0.0, 2.39, 28.39], [6.2, 10.76, 30.36], [2.03, 1.15, 32.26], [-0.0, 2.43, 33.84], [0.01, 7.19, 7.4], [0.01, 4.8, 8.94], [-2.07, 5.99, 10.88], [-2.07, 3.59, 12.79], [0.0, 4.79, 14.35], [-2.07, 5.99, 17.1], [-2.07, 3.59, 18.66], [0.0, 4.79, 20.59], [-2.07, 5.99, 22.53], [-2.07, 3.59, 24.09], [0.0, 4.79, 26.83], [-2.07, 5.99, 28.39], [10.37, 3.58, 30.35], [0.01, 4.8, 32.2], [-2.07, 6.07, 33.69], [4.16, 0.01, 7.4], [-2.07, 8.39, 8.94], [-4.14, 9.58, 10.88], [-4.15, 7.18, 12.79], [-2.07, 8.38, 14.35], [-4.15, 9.58, 17.1], [-4.15, 7.18, 18.66], [-2.07, 8.38, 20.59], [-4.15, 9.58, 22.53], [-4.15, 7.18, 24.09], [-2.07, 8.38, 26.83], [-4.15, 9.58, 28.39], [8.28, 7.2, 30.34], [-2.08, 8.48, 32.23], [-4.15, 9.59, 33.87], [6.23, 3.6, 7.4], [6.23, 1.2, 8.94], [4.15, 2.4, 10.88], [4.15, 0.0, 12.79], [6.22, 1.2, 14.35], [4.15, 2.39, 17.1], [4.15, 0.0, 18.66], [6.22, 1.2, 20.59], [4.15, 2.39, 22.53], [4.15, 0.0, 24.09], [6.22, 1.2, 26.83], [4.15, 2.39, 28.39], [4.14, 0.04, 30.33], [6.25, 1.14, 32.24], [4.15, 2.33, 33.69], [4.16, 7.19, 7.4], [4.15, 4.8, 8.94], [2.08, 5.99, 10.88], [2.07, 3.59, 12.79], [4.15, 4.79, 14.35], [2.07, 5.99, 17.1], [2.07, 3.59, 18.66], [4.15, 4.79, 20.59], [2.07, 5.99, 22.53], [2.07, 3.59, 24.09], [4.15, 4.79, 26.83], [2.07, 5.99, 28.39], [2.06, 3.59, 30.32], [4.15, 4.81, 32.17], [2.09, 5.97, 33.8], [8.3, 0.01, 7.4], [2.08, 8.39, 8.94], [0.01, 9.58, 10.88], [0.0, 7.18, 12.79], [2.07, 8.38, 14.35], [0.0, 9.58, 17.1], [0.0, 7.18, 18.66], [2.07, 8.38, 20.59], [0.0, 9.58, 22.53], [0.0, 7.18, 24.09], [2.07, 8.38, 26.83], [0.0, 9.58, 28.39], [0.0, 7.2, 30.34], [2.07, 8.41, 32.33], [-0.01, 9.59, 33.86], [-2.07, 3.6, 7.4], [10.38, 1.2, 8.94], [8.3, 2.4, 10.88], [8.3, 0.0, 12.79], [10.37, 1.2, 14.35], [8.3, 2.39, 17.1], [8.3, 0.0, 18.66], [10.37, 1.2, 20.59], [8.3, 2.39, 22.53], [8.3, 0.0, 24.09], [10.37, 1.2, 26.83], [8.3, 2.39, 28.39], [2.1, 10.76, 30.35], [10.36, 1.18, 32.32], [8.28, 2.42, 33.82], [-4.14, 7.19, 7.4], [8.3, 4.8, 8.94], [6.23, 5.99, 10.88], [6.22, 3.59, 12.79], [8.3, 4.79, 14.35], [6.22, 5.99, 17.1], [6.22, 3.59, 18.66], [8.3, 4.79, 20.59], [6.22, 5.99, 22.53], [6.22, 3.59, 24.09], [8.3, 4.79, 26.83], [6.22, 5.99, 28.39], [6.23, 3.59, 30.32], [8.26, 4.81, 32.2], [6.2, 5.95, 33.82], [0.01, 0.01, 7.4], [6.23, 8.39, 8.94], [4.15, 9.58, 10.88], [4.15, 7.18, 12.79], [6.22, 8.38, 14.35], [4.15, 9.58, 17.1], [4.15, 7.18, 18.66], [6.22, 8.38, 20.59], [4.15, 9.58, 22.53], [4.15, 7.18, 24.09], [6.22, 8.38, 26.83], [4.15, 9.58, 28.39], [4.15, 7.19, 30.34], [6.21, 8.4, 32.34], [4.14, 9.58, 33.89], [-5.29, 9.56, 59.78], [2.33, 0.2, 58.43], [-1.09, 9.99, 58.49], [4.61, 2.1, 58.36], [5.55, 5.53, 58.33], [2.19, 4.82, 58.31], [1.39, 7.68, 58.39], [4.06, 7.59, 57.86], [7.17, 2.52, 57.98], [4.05, 0.54, 57.56], [7.18, 5.97, 57.54], [-5.26, 9.51, 55.94], [5.53, 0.93, 56.08], [-2.55, 9.79, 56.06], [2.93, 1.59, 56.09], [4.06, 4.14, 56.31], [2.44, 6.45, 56.03], [6.83, 4.44, 56.07], [6.03, 7.04, 56.03], [4.05, 0.55, 54.57], [7.16, 5.93, 54.57], [4.06, 7.73, 54.12], [7.17, 2.35, 54.12], [4.53, 2.17, 53.72], [2.41, 0.14, 53.73], [-0.99, 10.1, 53.72], [1.42, 7.56, 53.72], [5.52, 5.53, 53.73], [2.12, 4.71, 53.72], [-5.28, 9.53, 52.06], [4.05, 4.14, 52.06], [3.58, 6.1, 50.39], [5.7, 8.13, 50.39], [2.88, 8.96, 50.39], [6.69, 0.72, 50.39], [2.59, 2.75, 50.39], [6.0, 3.57, 50.39], [4.06, 0.55, 49.99], [7.17, 5.93, 49.99], [4.06, 7.73, 49.54], [7.17, 2.34, 49.54], [-5.28, 9.53, 48.06], [2.57, 7.27, 48.07], [4.41, 9.25, 48.06], [5.2, 6.67, 48.06], [4.06, 4.14, 48.06], [5.68, 1.88, 48.07], [1.3, 3.86, 48.06], [2.09, 1.28, 48.06], [4.06, 7.73, 46.58], [7.17, 2.34, 46.58], [4.06, 0.54, 46.14], [7.17, 5.93, 46.14], [5.7, 8.13, 45.73], [2.88, 8.95, 45.74], [3.58, 6.1, 45.74], [2.59, 2.74, 45.73], [5.99, 3.56, 45.74], [6.69, 0.71, 45.74], [-5.28, 9.53, 44.07], [4.06, 4.14, 44.07], [2.41, 0.14, 42.4], [-0.99, 10.1, 42.4], [4.53, 2.17, 42.4], [5.52, 5.53, 42.4], [2.12, 4.71, 42.4], [1.42, 7.56, 42.4], [4.06, 7.73, 42.0], [7.17, 2.34, 42.0], [4.05, 0.54, 41.56], [7.17, 5.94, 41.55], [-5.27, 9.52, 39.81], [5.55, 1.06, 40.1], [-2.49, 9.84, 40.06], [2.92, 1.65, 40.1], [4.07, 4.13, 40.18], [2.41, 6.33, 40.05], [6.78, 4.41, 40.08], [6.06, 7.0, 40.05], [4.06, 0.6, 38.58], [7.16, 5.94, 38.57], [4.02, 7.89, 38.14], [7.16, 2.2, 38.24], [4.5, 2.32, 37.78], [2.44, 0.15, 37.78], [-0.92, 10.22, 37.8], [1.44, 7.51, 37.76], [5.44, 5.63, 37.75], [2.0, 4.61, 37.69], [4.01, 4.26, 36.36], [0.93, 9.56, 59.78], [8.55, 0.2, 58.43], [5.13, 9.99, 58.49], [10.83, 2.1, 58.36], [-0.67, 5.53, 58.33], [8.41, 4.82, 58.31], [7.61, 7.68, 58.39], [-2.17, 7.59, 57.86], [0.95, 2.52, 57.98], [10.27, 0.54, 57.56], [0.95, 5.97, 57.54], [0.96, 9.51, 55.94], [11.75, 0.93, 56.08], [3.68, 9.79, 56.06], [9.15, 1.59, 56.09], [-2.16, 4.14, 56.31], [8.66, 6.45, 56.03], [0.61, 4.44, 56.07], [-0.19, 7.04, 56.03], [10.27, 0.55, 54.57], [0.94, 5.93, 54.57], [-2.17, 7.73, 54.12], [0.95, 2.35, 54.12], [10.75, 2.17, 53.72], [8.63, 0.14, 53.73], [5.23, 10.1, 53.72], [7.64, 7.56, 53.72], [-0.7, 5.53, 53.73], [8.34, 4.71, 53.72], [0.94, 9.53, 52.06], [-2.17, 4.14, 52.06], [-2.64, 6.1, 50.39], [-0.52, 8.13, 50.39], [-3.34, 8.96, 50.39], [0.47, 0.72, 50.39], [8.81, 2.75, 50.39], [-0.23, 3.57, 50.39], [10.28, 0.55, 49.99], [0.95, 5.93, 49.99], [-2.17, 7.73, 49.54], [0.95, 2.34, 49.54], [0.95, 9.53, 48.06], [-3.65, 7.27, 48.07], [-1.81, 9.25, 48.06], [-1.02, 6.67, 48.06], [-2.16, 4.14, 48.06], [-0.54, 1.88, 48.07], [7.52, 3.86, 48.06], [8.31, 1.28, 48.06], [-2.16, 7.73, 46.58], [0.95, 2.34, 46.58], [10.28, 0.54, 46.14], [0.94, 5.93, 46.14], [-0.52, 8.13, 45.73], [-3.34, 8.95, 45.74], [-2.64, 6.1, 45.74], [8.81, 2.74, 45.73], [-0.23, 3.56, 45.74], [0.47, 0.71, 45.74], [0.95, 9.53, 44.07], [-2.16, 4.14, 44.07], [8.63, 0.14, 42.4], [5.23, 10.1, 42.4], [10.75, 2.17, 42.4], [-0.7, 5.53, 42.4], [8.34, 4.71, 42.4], [7.64, 7.56, 42.4], [-2.16, 7.73, 42.0], [0.95, 2.34, 42.0], [10.28, 0.54, 41.57], [0.95, 5.94, 41.55], [0.93, 9.53, 39.83], [11.77, 1.03, 40.1], [3.71, 9.82, 40.07], [9.14, 1.63, 40.1], [-2.16, 4.13, 40.18], [8.65, 6.32, 40.05], [0.55, 4.41, 40.08], [-0.19, 6.99, 40.05], [10.29, 0.56, 38.59], [0.9, 5.93, 38.57], [-2.14, 7.91, 38.1], [0.94, 2.22, 38.24], [10.75, 2.26, 37.78], [8.66, 0.12, 37.79], [5.29, 10.16, 37.82], [7.74, 7.51, 37.76], [-0.81, 5.57, 37.74], [8.23, 4.6, 37.68], [-2.22, 4.12, 36.34]], "largest_force_eV_per_A": 0.024}, "notes_on_the_results": {"warnings": ["Over the whole zone, and with spin–orbit coupling, HSE06 leaves Bi₂Se₃ next to no gap, so it has no band edges to line up.", "Ba₄Ta₂O₉'s bare levels, and so the dipole, are those of its partly filled plane, and may be far from a real surface's. So may the line-up, where the crystals hardly bond."], "why_null": "Values of hse06_gap_eV, bare_ionisation_energy_eV, bare_electron_affinity_eV, valence_offset_eV, conduction_offset_eV and alignment that aren't known to be sound are left out."}, "run_times": ["structure search with the learned potential PET-MAD and D3 (315 atoms): 785 s on 16 vCPUs (AMD EPYC).", "r²SCAN+rVV10 potentials and edges of a bulk crystal in our DFT code, 2 runs (5 to 30 atoms): 9 to 10 s each on 16 vCPUs (AMD EPYC, Intel Xeon).", "HSE06 band edges of a bulk crystal in our DFT code (5 atoms): 9 s on 16 vCPUs (AMD EPYC).", "HSE06 band edges of a bulk crystal in our DFT code (30 atoms): 21 s on 60 vCPUs (AMD EPYC).", "r²SCAN+rVV10 relaxation of a slab in our DFT code (315 atoms): 2,876 s on 60 vCPUs (Intel Xeon).", "r²SCAN+rVV10 single point of a slab in our DFT code (315 atoms): 1,015 s on 60 vCPUs (Intel Xeon).", "r²SCAN+rVV10 relaxation of a slab in our DFT code, 2 runs (135 to 180 atoms): 118 to 479 s each on 16 vCPUs (AMD EPYC, Intel Xeon).", "r²SCAN+rVV10 single point of a slab in our DFT code, 2 runs (135 to 180 atoms): 85 to 202 s each on 16 vCPUs (Intel Xeon).", "HSE06 band edges of Bi₂Se₃, at listed points and over the zone, in our DFT code (5 atoms): 15 s on 16 vCPUs (AMD EPYC).", "HSE06 band edges of Bi₂Se₃ over the zone, without and with spin–orbit coupling, each started from r²SCAN, in our DFT code (5 atoms): 351 s on 16 vCPUs (Intel Xeon).", "HSE06 band edges of Ba₄Ta₂O₉, at listed points and over the zone, in our DFT code (30 atoms): 40 s on 16 vCPUs (AMD EPYC)."]}